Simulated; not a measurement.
{"property": "nucleation of a metal on a surface: a small cluster, flat against heaped", "metal": "Pd", "atoms": 5, "substrate": "bare WC(0001), ending in W", "series": ["Pd clusters on bare WC(0001), ending in W, by the number of atoms", "Clusters of 5 atoms on bare WC(0001), ending in W, by the metal", "Clusters of 5 Pd atoms, by the substrate"], "slab": "The slab was cut from the bulk crystal, with 7 atomic layers, and W outermost on both sides. The lowest 3 are held at the bulk's places. Its cell has 84 atoms.", "method": "Plane-wave PAW DFT, with a dipole correction, a 3×3 k-mesh and 0.15 eV of Gaussian smearing, from which the energies are extrapolated to none. r²SCAN+rVV10 (cutoff 450 eV) chose the structures. RPBE (420 eV) and PBEsol (420 eV) relaxed those again wherever they give a value, with no wider search. All are on r²SCAN+rVV10's lattice. In the DFT code each final energy had a search for lower electronic states with collinear spins, which doesn't try every magnetic order. There is no spin–orbit, zero-point or thermal term, and no vibrations were calculated. The free atom is in each method's lowest state, which needn't be the real atom's.", "search": "The learned potentials PET-MAD-S v1.6.0 and PET-OMat-S v1.0.0 (with D3) and a third one relaxed 470 random, grown and altered starts, and any that split or came within 4.3 Å of its periodic image was dropped. r²SCAN+rVV10 at 450 eV on a 2×2 k-mesh shifted off Γ began to relax 20 of their low structures, and went on with 7, of which 3 had the full settings. A potential also chose some of the relaxations' steps, but every structure here ends on DFT's own forces (at most 0.06 eV/Å, or 0.08 in the other relaxed methods).", "definitions": "A cluster is heaped if an atom sits on top of others, or stands over 1.2 Å above one and clearly further from the slab, so an upright one counts. Any other is called flat, and can be tilted, puckered or even three-dimensional. Either may be a saddle. One under which a bond of the slab has parted counts apart, as reacted. Reactions, alloying and defects weren't searched for. But for their difference, the energies are of the lower of flat and heaped, and a positive binding is a gain.", "known_errors": "This method missed our own marks against measurements. In r²SCAN+rVV10, dimers' binding on metals had a median error of 47% (0.09 eV; always guessing the measured median gives 34%), too strong in 6 of 14, with the right sign in 10 of 11 changes over 0.1 eV. Lone atoms' binding, nearly all on metals, had a median error of 26% (0.53 eV; always guessing the measured median gives 15%), too strong in 21 of 26, with the right sign in 48 of 62 changes over 0.1 eV. Whether the flat cluster of six is the lower gave the observed wetting in 50 of 59 pairs, and wrongly said 'wets' in 9 and 'does not wet' in 0, while guessing that metals alone are wetted gets 50. No nitride, silica or passivated face was among these. A search of twice the effort from another seed, on 25 random pairs of this sort, ended over 0.1 eV lower for 8 of 129 structures and as much higher for 1 (by at most 1.2 eV, or 11% of that one's binding against free atoms). It found 6 forms that the first hadn't, and missed 3. With a denser mesh (and a metal one layer thicker) or a wider sheet, the binding per atom of 12 clusters of four against free atoms moved by at most 0.09 eV (2%). Heaped less flat moved by at most 0.11 eV (10% of its mean size), but for one case whose new search missed the lowest heap, by 2.0 eV.", "doubts": ["Bulk Pd is magnetic in r²SCAN+rVV10 and RPBE, which the real metal isn't.", "Some of these results are doubtful; see the notes after them."], "energies_eV": {"heaped less flat, for the whole cluster (positive if flat is lower)": {"r²SCAN+rVV10": 2.09, "RPBE": 1.71, "PBEsol": 2.01}, "binding per atom, against lone adatoms": {"r²SCAN+rVV10": 0.14, "RPBE": 0.03, "PBEsol": 0.16}, "binding of the last atom, against a lone adatom": {"r²SCAN+rVV10": 0.28, "RPBE": 0.06, "PBEsol": 0.32}, "energy per atom over the bulk metal": {"r²SCAN+rVV10": -0.57, "RPBE": -0.73, "PBEsol": -0.62}, "binding per atom, against free atoms": {"r²SCAN+rVV10": 5.01, "RPBE": 3.82, "PBEsol": 5.06}, "binding against two clusters, of 3 and 2 atoms": {"r²SCAN+rVV10": 0.36, "RPBE": 0.11, "PBEsol": 0.4}}, "agreement_on_the_sign": {"heaped less flat, for the whole cluster (positive if flat is lower)": "all 3 methods agree", "binding per atom, against lone adatoms": "too close to tell, as a value is within 0.04 eV of zero"}, "structures_in_r²SCAN+rVV10": {"surface_cell_ang": [[10.07, 0.0], [-5.04, 8.72]], "flat": {"shape": "planar", "raised_atoms": 0, "distances_between_neighbours_ang": [2.86, 2.86, 2.89, 2.89, 2.9, 2.9, 2.94], "each_atom's_nearest_in_the_slab_ang": ["W 2.61, W 2.67, W 2.67", "W 2.60, W 2.62, W 2.64", "W 2.60, W 2.62, W 2.64", "W 2.59, W 2.60, W 2.65", "W 2.59, W 2.60, W 2.65"], "heights_over_the_clean_slab's_highest_atom_but_H_ang": [2.05, 2.01, 2.01, 1.99, 1.99], "largest_move_of_a_slab_atom_but_H_ang": 0.07, "bader_charge_e": -2.44, "atoms'_Hirshfeld_moments_muB": [0.0, 0.0, 0.0, 0.0, 0.0], "moment_of_the_cell_muB": 0.0, "work_function_eV": 3.93, "binding_within_the_cluster_lifted_off_and_frozen_eV": 7.03, "binding_of_that_frozen_cluster_to_the_slab_eV": 18.01, "distance_to_its_periodic_image_ang": 5.0, "atoms_from_its_middle_ang": ["Pd -0.49 0.85 0.04", "Pd 2.03 -0.57 0.00", "Pd -0.52 -2.05 0.00", "Pd -2.99 -0.54 -0.02", "Pd 1.97 2.32 -0.02"], "nearest_slab_atoms_ang": ["W 0.29 2.40 -1.99", "W -2.22 0.95 -1.99", "W 0.34 -0.59 -1.98", "W -2.23 -2.07 -1.99", "W 2.91 0.89 -1.99", "W 0.35 -3.52 -2.01", "W 2.88 -2.06 -2.01", "W 2.87 3.82 -2.01", "W -4.74 -0.57 -2.01", "C 2.01 2.35 -3.35", "C -3.04 -0.56 -3.35", "C 2.01 -0.57 -3.36", "C -0.51 -2.03 -3.36", "C -0.52 0.90 -3.35"]}, "heaped": {"shape": "three-dimensional", "raised_atoms": 1, "distances_between_neighbours_ang": [2.58, 2.58, 2.66, 2.88, 2.88, 2.95, 2.95, 3.04], "each_atom's_nearest_in_the_slab_ang": ["W 2.60, W 2.60, W 2.68", "W 3.91", "W 2.60, W 2.60, W 2.62", "W 2.60, W 2.61, W 2.61", "W 2.58, W 2.62, W 2.63"], "heights_over_the_clean_slab's_highest_atom_but_H_ang": [2.01, 3.95, 1.99, 1.99, 2.0], "largest_move_of_a_slab_atom_but_H_ang": 0.08, "bader_charge_e": -2.05, "atoms'_Hirshfeld_moments_muB": [0.0, 0.0, 0.0, 0.0, 0.0], "moment_of_the_cell_muB": 0.0, "work_function_eV": 4.37, "binding_within_the_cluster_lifted_off_and_frozen_eV": 8.79, "binding_of_that_frozen_cluster_to_the_slab_eV": 14.17, "distance_to_its_periodic_image_ang": 5.1, "atoms_from_its_middle_ang": ["Pd -2.61 0.00 -0.38", "Pd 0.56 0.00 1.56", "Pd -0.16 1.52 -0.40", "Pd -0.16 -1.52 -0.40", "Pd 2.37 0.00 -0.39"], "nearest_slab_atoms_ang": ["W 0.69 0.00 -2.35", "W 0.69 2.96 -2.38", "W 0.68 -2.97 -2.38", "W -1.87 1.52 -2.36", "W -1.87 -1.53 -2.36", "W 3.23 1.48 -2.37", "W 3.23 -1.49 -2.37", "W -4.40 0.00 -2.37", "C -0.17 1.46 -3.73", "C -0.17 -1.47 -3.73", "C 2.36 0.00 -3.73", "C -2.69 0.00 -3.72"]}}, "lone_adatom": {"binding_against_the_free_atom_eV": {"r²SCAN+rVV10": 4.87, "RPBE": 3.79, "PBEsol": 4.9}, "in_r²SCAN+rVV10": {"each_atom's_nearest_in_the_slab_ang": ["W 2.59, W 2.60, W 2.60"], "heights_over_the_clean_slab's_highest_atom_but_H_ang": [1.96], "largest_move_of_a_slab_atom_but_H_ang": 0.05, "bader_charge_e": -0.53, "atoms'_Hirshfeld_moments_muB": [0.0], "moment_of_the_cell_muB": 0.0, "work_function_eV": 4.64}}, "free_atom's_unpaired_electrons": {"r²SCAN+rVV10": 0.0, "RPBE": 0.0, "PBEsol": 0.0}, "bulk_metal_cohesive_energy_eV": {"r²SCAN+rVV10": 4.44, "RPBE": 3.09, "PBEsol": 4.44}, "clean_slab_in_r²SCAN+rVV10": {"work_function_eV": 5.18}, "other_runs": "Those of the lone adatom, the clean slab and the other references are in this pair's record of two atoms, and each smaller cluster's in its own.", "notes_on_the_results": {"doubts": ["With 4 and 5 Pd a learned potential gave a lower structure that came too near its periodic image, such as an endless chain, so a larger cell may hold a lower and longer shape."]}, "run_times": ["relaxations with a learned potential, and not DFT, 5 runs (89 atoms): 1 to 12 s each on one shared H100.", "search for a cluster's structures on the learned potential PET-MAD-S v1.6.0 (89 atoms): 320 s on 8 vCPUs (Intel Xeon).", "search for a cluster's structures on the learned potential PET-OMat-S v1.0.0 (89 atoms): 265 s on 8 vCPUs (Intel Xeon).", "r²SCAN+rVV10 points of a first look at a cluster, in the DFT code, 8 runs (89 atoms): 77 to 165 s each on 8 vCPUs (AMD EPYC 9755, Intel Xeon).", "r²SCAN+rVV10 points of a first look at a cluster (first steps chosen on PET-MAD-S v1.6.0, corrected to them), in the DFT code, 7 runs (89 atoms): 80 to 115 s each on 8 vCPUs (AMD EPYC, AMD EPYC 9755, Intel Xeon).", "r²SCAN+rVV10 points of a first look at a cluster (first steps chosen on PET-OMat-S v1.0.0, corrected to them), in the DFT code, 5 runs (89 atoms): 85 to 213 s each on 8 vCPUs (AMD EPYC, AMD EPYC 9755, Intel Xeon).", "r²SCAN+rVV10 points that relax a cluster (first steps chosen on PET-OMat-S v1.0.0, corrected to them), in the DFT code (89 atoms): 118 s on 8 vCPUs (Intel Xeon).", "r²SCAN+rVV10 points that relax a cluster, with the search for lower states (first steps chosen on PET-OMat-S v1.0.0, corrected to them), in the DFT code, 2 runs (89 atoms): 469 to 548 s each on 16 vCPUs (AMD EPYC).", "r²SCAN+rVV10 points that relax a cluster, with the search for lower states, in the DFT code (89 atoms): 1,451 s on 16 vCPUs (Intel Xeon).", "RPBE points that relax a cluster, with the search for lower states (first steps chosen on PET-OMat-S v1.0.0, corrected to them), in the DFT code (89 atoms): 779 s on 16 vCPUs (Intel Xeon).", "PBEsol points that relax a cluster, with the search for lower states (first steps chosen on PET-OMat-S v1.0.0, corrected to them), in the DFT code (89 atoms): 482 s on 16 vCPUs (Intel Xeon).", "r²SCAN+rVV10 single points of a cluster lifted off its slab, with the search for lower states, in the DFT code, 2 runs (5 atoms): 143 to 173 s each on 8 vCPUs (AMD EPYC 9755, Intel Xeon).", "RPBE points that relax a cluster, with the search for lower states, in the DFT code (89 atoms): 366 s on 16 vCPUs (Intel Xeon).", "PBEsol points that relax a cluster, with the search for lower states, in the DFT code (89 atoms): 658 s on 16 vCPUs (Intel Xeon)."]}